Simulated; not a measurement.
{"formula": "Fr2AgF8", "space_group": "I4/mmm", "property": "orbital make-up of the electronic states", "method": {"name": "r²SCAN, with Löwdin's projections of the states", "program": "our DFT code", "known_error": "In our tests on 61 crystals, our DFT code and VASP agreed within 0.05 eV on a centre and 1 point on a share nine times in ten, but another choice of orbitals often changes a share by 10 to 60% of itself, and typically moves a centre by 0.1 eV, or by 0.3 for an early metal's d and 0.7 for a metal's p."}, "notes": ["Our DFT code projects the states on free atoms' orbitals, made orthogonal by Löwdin's method, and our own script averages over energy, so counts and shares are approximate.", "A shell's centre is the mean energy of the middle 80% of its filled states, over all its element's atoms, and its marks are the means around their 10% and 90% points. Its count includes its share of the bonds, so a formally empty shell has one too.", "What a shell has below the lowest energy that is counted, as in the 2s bands of N, O and F, is left out, so its count can be short.", "Energies are from the valence-band top, and states are counted down to −12 eV. A shell may have gaps between its marks, so its centre is a mean and needn't be a level. Weight in a distant band can pull a mark far out, and the centre too.", "The shares of the highest filled and the lowest empty state are means over any states that are degenerate with them. Those within 0.3 eV can differ, since a flatter band nearby can outweigh that state.", "The rest of the states lies in shells that aren't named, such as most elements' outer s, or in no orbital, as between the atoms. Most metals' empty p shells aren't projected on, so their neighbours' counts and shares take in part of that weight.", "The values leave out spin–orbit coupling.", "The remaining notes are on the crystal's structure and ground state.", "Nearly all the compounds of Fr from which the hull is built are copies of like elements' compounds, so a missing competing phase is likelier than usual.", "r²SCAN can choose the wrong magnetic order, or give one to a crystal that really has none."], "caution": "The crystal's structure or ground state is in some doubt; see the notes after the results.", "structure": {"cell": {"a": 6.499, "c": 10.079}, "sites": [["Fr", "4d", 0, 0.5, 0.25], ["Ag", "2a", 0, 0, 0], ["F", "4e", 0, 0, 0.2068], ["F", "4e", 0, 0, 0.4285], ["F", "8h", 0.209, 0.209, 0]], "relaxed_in": "r²SCAN", "starting_structure": "a guess, made by putting other elements into another crystal's structure, with its cell estimated from like compounds, by learned potentials and a fit to DFT's volumes"}, "values": {"filled_shells": {"Ag 4d": {"electrons_per_atom": 8.6, "centre_eV": -4.96, "lower_mark_eV": -6.6, "upper_mark_eV": -1.3}, "F 2p": {"electrons_per_atom": 5.4, "centre_eV": -2.76, "lower_mark_eV": -5.9, "upper_mark_eV": -1.4}}, "shares_within_0.3_eV_of_the_valence_band_top_percent": {"F 2p": 65, "Ag 4d": 33, "the rest": 2}, "shares_within_0.3_eV_of_the_conduction_band_bottom_percent": {"F 2p": 61, "Ag 4d": 36, "the rest": 2}, "shares_of_the_highest_filled_state_percent": {"F 2p": 65, "Ag 4d": 32, "the rest": 2}, "shares_of_the_lowest_empty_state_percent": {"F 2p": 59, "Ag 4d": 38, "the rest": 2}}, "ground_state": {"method": "r²SCAN", "program": "our DFT code", "energy_above_hull_meV_per_atom": 0, "magnetic_order": "antiferromagnetic"}, "notes_on_the_results": {"notes": ["The remaining notes are on the crystal's structure and ground state.", "The crystal's relaxation began in space group C2/m with 11 atoms in the primitive cell, and ended within 0.03 Å of the higher symmetry of space group I4/mmm.", "Without a U, the gap in r²SCAN of a compound with moments on an open d shell can be several times too narrow."]}, "run_times": {"this_property": ["Our DFT code, r²SCAN single point with density of states (22 atoms, 90 k-points, 500-point k-mesh for the density of states, spin-polarised): 3.7 min on 16 vCPUs (Intel Xeon)."]}}